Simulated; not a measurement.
{"material": "Fm-3m Na₂S(110) on F-43m ScPdSb(110)", "family": "junctions of semiconductors and insulators", "design": {"substrate": "ScPdSb", "film": "Na2S", "fit": 1}, "method": "One abrupt interface between two stoichiometric slabs in vacuum, at 0 K, with the film strained to the substrate. Indices are on the axes of each space group's standard setting. Each crystal was relaxed beforehand in r²SCAN+rVV10 in VASP. The learned potential PET-MAD ranked its faces and endings, and with D3 chose the arrangement, and but for magnetic metals and some other magnets set the film's thinning and inner displacements and each slab's far face, which DFT holds as they are. r²SCAN+rVV10 in our DFT code (PAW, 480 eV, dipole correction) relaxed up to 6 Å on each side of the interface, and the same atoms of each slab alone, for up to three pairs of endings. The values are those of the pair with the highest work of separation less the cost of its two cuts, which is the potential's less what the bare slabs gain in DFT. Band edges are those of the unstrained bulk crystals in HSE06, plus any spin–orbit shift from r²SCAN in VASP, lined up by the atoms' potentials in each slab's middle, and followed to the interface along any field there.", "check_against_measurements": {"summary": "The valence offsets were compared with published measurements on 103 pairs, whatever face was measured, and the conduction offsets on 40, many of them derived from measured gaps. They were 0.91 and 0.93 eV off (root mean square). Half of the valence offsets were within 0.38 eV, but 19 missed by over 1 eV, and the worst by 3.9 eV. Sorted afterwards, those with a face that is said to be made neutral by a partly filled plane, or with a warning of a field, did no better than predicting no change, and those with a gap of over 6 eV were about 1.2 eV off. The work and the dipole are unchecked. About a fifth of the library was added after this comparison: most of its magnets, ordered alloys and semimetals, every crystal of over 24 atoms, and those with Pr, Nd or a noble gas.", "properties": {"valence offset": {"bar": "missed, with a mean error in a change of 0.92 eV, against a bar of 0.35 and 1.76 for predicting no change", "least_change_taken_as_resolved": "0.95 eV"}, "conduction offset": {"bar": "missed, with a mean error in a change of 0.70 eV, against a bar of 0.35 and 1.42 for predicting no change", "least_change_taken_as_resolved": "0.95 eV"}}}, "known_limit": "Our DFT code often warns that a k-mesh, which is shifted off Γ, lacks the crystal's symmetry. For 107 bulk crystals with that warning, the HSE06 gaps were within 0.1 eV of VASP's. Its effect on the slabs is untested.", "warnings": ["Nothing tests how far the two crystals would react in time, or whether this interface could be grown. Other faces, endings or oxygen contents can give very different values."], "substrate": {"formula": "ScPdSb", "space_group": "F-43m", "lattice_lengths_A": [6.328, 6.328, 6.328], "face": "(110)", "cells_in_the_ending": 1, "outer_planes_before_relaxing": "ScPdSb, ScPdSb at 2.2 Å", "on_the_relaxed_bare_face": "each element's outermost atom lies at a depth of 0.0 Å for Sb, 0.3 Å for Sc and 0.3 Å for Pd", "hse06_gap_eV": 0.4, "r2scan_rvv10_gap_without_spin_orbit_coupling_eV": 0.33, "spin_orbit_coupling_included": true, "bare_ionisation_energy_eV": 3.99, "bare_electron_affinity_eV": 3.59}, "film": {"formula": "Na2S", "space_group": "Fm-3m", "lattice_lengths_A": [6.476, 6.476, 6.476], "face": "(110)", "cells_in_the_ending": 1, "outer_planes_before_relaxing": "Na₂S, Na₂S at 2.3 Å", "on_the_relaxed_bare_face": "each element's outermost atom lies at a depth of 0.0 Å for Na and 0.0 Å for S", "note": "The lattice lengths are the unstrained crystal's, and the bare levels the strained film's.", "hse06_gap_eV": 3.59, "r2scan_rvv10_gap_without_spin_orbit_coupling_eV": 3.07, "spin_orbit_coupling_included": false, "bare_ionisation_energy_eV": 5.51, "bare_electron_affinity_eV": 1.92}, "fit": "1 cell of Na₂S(110) on 1 of ScPdSb(110), with [1-10] along [1-10], in 28.3 Å² and 54 atoms; the film is strained by −2.3% and −2.3% in the plane and +1.5% along its normal", "values": {"valence_offset_eV": -2.87, "conduction_offset_eV": 0.32, "work_of_separation_J_per_m2": 1.37, "shortest_distance_across_A": 2.51, "interface_dipole_eV": -1.34, "alignment": "straddling (type I), with the lower conduction edge in ScPdSb and the higher valence edge in ScPdSb"}, "standard_errors": {}, "definitions": {"valence_offset_eV": "The film's valence edge less the substrate's.", "conduction_offset_eV": "The film's conduction edge less the substrate's.", "work_of_separation_J_per_m2": "The energy to part the interface into two relaxed slabs, with the film still strained.", "shortest_distance_across_A": "The shortest distance between an atom of the substrate and one of the film.", "interface_dipole_eV": "How far joining raises the film's levels against the substrate's, from where a common vacuum level puts them."}, "search": ["the learned potential PET-MAD, with D3's dispersion, relaxed 32 placings, and has a work of separation of 1.46 J/m² for this one", "ScPdSb ends, before relaxing and in one cell of its face, in ScPdSb, ScPdSb at 2.2 Å", "Na₂S ends, before relaxing and in one cell of its face, in Na₂S, Na₂S at 2.3 Å"], "other_endings": [], "bonding": "shortest distance across 2.51 Å (S–Sc, the film's atom first); contacts within 1.17 times their covalent radii and 0.7 Å of both atoms' shortest: S–Sc 3.5 per nm² at 2.51 Å, Na–Pd 3.5 per nm² at 2.79 Å, Na–Sb 7.1 per nm² at 3.35–3.36 Å", "structure": {"cell_A": [[4.475, 0.0, 0.0], [0.0, 6.328, 0.0], [0.0, 0.0, 53.76]], "symbols": "Sc Pd Sb Sc Pd Sb Sc Pd Sb Sc Pd Sb Sc Pd Sb Sc Pd Sb Sc Pd Sb Sc Pd Sb Sc Pd Sb Sc Pd Sb Na Na S Na Na S Na Na S Na Na S Na Na S Na Na S Na Na S Na Na S", "substrate_atoms": 30, "positions_from_the_learned_potential_A": [[2.24, 3.11, 7.72], [0.01, 1.5, 7.7], [2.25, 6.23, 7.43], [0.0, 6.32, 9.79], [2.24, 4.74, 9.85], [0.0, 3.17, 9.82], [2.24, 3.16, 12.06], [0.0, 1.58, 12.06], [2.24, 0.0, 12.06], [0.0, 0.0, 14.29], [2.24, 4.75, 14.29], [0.0, 3.16, 14.29], [2.24, 3.16, 16.53], [0.0, 1.58, 16.53], [2.24, 0.0, 16.53], [0.0, 0.0, 18.77], [2.24, 4.75, 18.77], [0.0, 3.16, 18.77], [2.24, 3.16, 21.01], [0.0, 1.58, 21.01], [2.24, 0.0, 21.01], [0.0, 6.32, 23.23], [2.24, 4.75, 23.24], [4.47, 3.17, 23.22], [2.24, 3.13, 25.45], [0.0, 1.58, 25.45], [2.24, 0.04, 25.46], [0.0, 6.28, 27.74], [2.25, 4.67, 27.5], [0.01, 3.12, 27.75], [4.47, 1.72, 46.33], [4.47, 4.68, 46.33], [2.24, 3.2, 46.31], [2.23, 4.75, 44.04], [2.23, 1.65, 44.04], [4.47, 0.04, 44.11], [4.47, 1.6, 41.74], [4.47, 4.8, 41.74], [2.23, 3.2, 41.74], [2.23, 4.76, 39.41], [2.23, 1.64, 39.41], [4.47, 0.04, 39.41], [4.47, 1.6, 37.09], [4.47, 4.8, 37.09], [2.23, 3.2, 37.09], [2.23, 4.76, 34.76], [2.23, 1.64, 34.76], [4.47, 0.04, 34.76], [4.46, 1.61, 32.45], [4.46, 4.76, 32.52], [2.23, 3.18, 32.44], [2.22, 4.81, 30.29], [2.24, 1.82, 29.92], [4.46, 0.05, 30.22]], "relaxed_positions_A": [[2.24, 3.11, 7.72], [0.01, 1.5, 7.7], [2.25, 6.23, 7.43], [0.0, 6.32, 9.79], [2.24, 4.74, 9.85], [0.0, 3.17, 9.82], [2.24, 3.16, 12.06], [0.0, 1.58, 12.06], [2.24, 0.0, 12.06], [0.0, 0.0, 14.29], [2.24, 4.75, 14.29], [0.0, 3.16, 14.29], [2.24, 3.16, 16.53], [0.0, 1.58, 16.53], [2.24, 0.0, 16.53], [0.0, 0.0, 18.77], [2.24, 4.75, 18.77], [0.0, 3.16, 18.77], [2.24, 3.16, 21.01], [0.0, 1.58, 21.01], [2.24, 0.0, 21.01], [-0.0, 6.32, 23.24], [2.24, 4.76, 23.24], [4.47, 3.17, 23.23], [2.24, 3.15, 25.46], [-0.0, 1.56, 25.43], [2.24, 0.04, 25.47], [-0.0, 6.26, 27.73], [2.24, 4.69, 27.5], [0.0, 3.11, 27.76], [4.47, 1.7, 46.38], [4.47, 4.67, 46.38], [2.23, 3.18, 46.36], [2.23, 4.74, 44.09], [2.23, 1.63, 44.09], [4.47, 0.02, 44.16], [4.47, 1.58, 41.79], [4.47, 4.78, 41.79], [2.23, 3.18, 41.79], [2.23, 4.75, 39.47], [2.23, 1.62, 39.47], [4.47, 0.02, 39.47], [4.47, 1.58, 37.14], [4.47, 4.78, 37.14], [2.23, 3.18, 37.14], [2.23, 4.75, 34.82], [2.23, 1.62, 34.82], [4.47, 0.02, 34.82], [4.47, 1.6, 32.47], [4.47, 4.75, 32.54], [2.23, 3.17, 32.48], [2.23, 4.78, 30.29], [2.23, 1.78, 29.87], [4.47, 0.02, 30.24]], "largest_force_eV_per_A": 0.034}, "run_times": ["structure search with the learned potential PET-MAD and D3 (54 atoms): 89 s on 16 vCPUs (AMD EPYC).", "r²SCAN+rVV10 potentials and edges of a bulk crystal in our DFT code, 2 runs (3 atoms): 4 to 10 s each on 16 vCPUs (AMD EPYC, Intel Xeon).", "HSE06 band edges of a bulk crystal in our DFT code, 2 runs (3 atoms): 6 to 9 s each on 16 vCPUs (AMD EPYC).", "r²SCAN+rVV10 relaxation of a slab in our DFT code, 3 runs (24 to 54 atoms): 20 to 137 s each on 16 vCPUs (Intel Xeon).", "r²SCAN+rVV10 single point of a slab in our DFT code, 3 runs (24 to 54 atoms): 12 to 87 s each on 16 vCPUs (Intel Xeon)."]}